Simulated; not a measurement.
{"series": "added HX (11.4 per nm², or 1 for each (1×1) cell of the unreconstructed face), on bare MgO(100)", "what_changes": "the halogen X", "about": "These values are gathered from the members' own records, and the series may have further members that aren't given here. A pair of members is compared in the methods that have both. The methods disagree on it if two put it in opposite orders, each by more than any stated margin, and it's otherwise too close to tell if one is within that margin. Signs are counted likewise. A percentage is null where the mean size is within the margin. Agreement between methods doesn't show that they're right.", "quantities": [{"quantity": "the mean energy of HX(g) → HX(surface, split or whole), in eV", "methods_and_checks": ["r²SCAN+rVV10, on the lowest structures that a search on learned potentials and DFT's relaxations found. A mean or a change counts from the starting surface. RPBE, rev-vdW-DF2 and HSE06 are single points on the r²SCAN+rVV10 structures and lattice, and of those only rev-vdW-DF2 has dispersion. The cell keeps the untreated lattice, so a modified layer can be strained. Energies have no zero-point, thermal or spin–orbit terms, and none is a barrier. These values haven't been checked against measurements."], "members": [{"member": "F", "note": "Back bonds broken in the cell: 40. Added atoms that lie beneath a neighbour, other than H on N, O or a halogen: 0. Atoms other than H, N, O, S and halogens that lie over 1.2 Å from the starting places that they best match: 8 Mg (up to 3.2 Å; 8 lifted by over 1.5 Å, and at most 2.3). With so many moved, another matching of the atoms could give far fewer broken and new bonds. Still whole: 0 of the 16 HF. New bonds among the surface's own atoms: 8 Mg–O.", "r²SCAN+rVV10": -1.74, "RPBE": -1.34, "rev-vdW-DF2": -1.58, "HSE06": -1.56}, {"member": "Cl", "note": "Back bonds broken in the cell: 28. Added atoms that lie beneath a neighbour, other than H on N, O or a halogen: 10. Atoms other than H, N, O, S and halogens that lie over 1.2 Å from the starting places that they best match: 6 Mg (up to 6.0 Å; 5 lifted by over 1.5 Å, and at most 4.2). Still whole: 0 of the 16 HCl.", "r²SCAN+rVV10": -1.25, "RPBE": -0.71, "rev-vdW-DF2": -1.08, "HSE06": -1.04}, {"member": "Br", "note": "Back bonds broken in the cell: 28. Added atoms that lie beneath a neighbour, other than H on N, O or a halogen: 10. Atoms other than H, N, O, S and halogens that lie over 1.2 Å from the starting places that they best match: 6 Mg (up to 5.9 Å; 5 lifted by over 1.5 Å, and at most 4.3). Still whole: 0 of the 16 HBr.", "r²SCAN+rVV10": -1.2, "RPBE": -0.6, "rev-vdW-DF2": -1.0, "HSE06": -0.97}], "agreement": {"margin": 0.03, "all methods": {"on_each_member's_sign": {"agree": 3, "disagree": 0}, "on_each_pair's_order": {"agree": 3, "disagree": 0}}, "RPBE against r²SCAN+rVV10": {"on_each_member's_sign": {"agree": 3, "disagree": 0}, "on_each_pair's_order": {"agree": 3, "disagree": 0}, "mean_difference": 0.513, "mean_absolute_difference_as_percent_of_the_mean_size": 36.8, "mean_absolute_difference_in_changes_between_members_as_percent_of_their_mean_size": 37.0}, "rev-vdW-DF2 against r²SCAN+rVV10": {"on_each_member's_sign": {"agree": 3, "disagree": 0}, "on_each_pair's_order": {"agree": 3, "disagree": 0}, "mean_difference": 0.177, "mean_absolute_difference_as_percent_of_the_mean_size": 12.6, "mean_absolute_difference_in_changes_between_members_as_percent_of_their_mean_size": 7.4}, "HSE06 against r²SCAN+rVV10": {"on_each_member's_sign": {"agree": 3, "disagree": 0}, "on_each_pair's_order": {"agree": 3, "disagree": 0}, "mean_difference": 0.207, "mean_absolute_difference_as_percent_of_the_mean_size": 14.8, "mean_absolute_difference_in_changes_between_members_as_percent_of_their_mean_size": 9.3}}}, {"quantity": "the rise of the vacuum level over the slab's inside, in eV", "methods_and_checks": ["r²SCAN+rVV10, on the lowest structures that a search on learned potentials and DFT's relaxations found. A mean or a change counts from the starting surface. RPBE, rev-vdW-DF2 and HSE06 are single points on the r²SCAN+rVV10 structures and lattice, and of those only rev-vdW-DF2 has dispersion. The cell keeps the untreated lattice, so a modified layer can be strained. Energies have no zero-point, thermal or spin–orbit terms, and none is a barrier. These values haven't been checked against measurements. A rebuilt layer's shift of levels depends on the structure that its search ended in, which all the methods share. In 76 such layers a second search moved it by a mean 22% (0.24 eV) in r²SCAN+rVV10, and by up to 2 eV, with a change of sign. It moved 78 plain overlayers' shifts by a mean 4%, and seven of those by 0.05 to 0.5 eV."], "members": [{"member": "F", "r²SCAN+rVV10": 0.06, "RPBE": 0.09, "rev-vdW-DF2": 0.03, "HSE06": 0.17}, {"member": "Cl", "r²SCAN+rVV10": 2.97, "RPBE": 2.97, "rev-vdW-DF2": 2.79, "HSE06": 3.12}, {"member": "Br", "r²SCAN+rVV10": 3.09, "RPBE": 3.04, "rev-vdW-DF2": 2.87, "HSE06": 3.22}], "agreement": {"margin": 0.03, "all methods": {"on_each_member's_sign": {"agree": 2, "disagree": 0, "too_close_to_tell": 1}, "on_each_pair's_order": {"agree": 3, "disagree": 0}}, "RPBE against r²SCAN+rVV10": {"on_each_member's_sign": {"agree": 3, "disagree": 0}, "on_each_pair's_order": {"agree": 3, "disagree": 0}, "mean_difference": -0.00667, "mean_absolute_difference_as_percent_of_the_mean_size": 1.3, "mean_absolute_difference_in_changes_between_members_as_percent_of_their_mean_size": 2.6}, "rev-vdW-DF2 against r²SCAN+rVV10": {"on_each_member's_sign": {"agree": 2, "disagree": 0, "too_close_to_tell": 1}, "on_each_pair's_order": {"agree": 3, "disagree": 0}, "mean_difference": -0.143, "mean_absolute_difference_as_percent_of_the_mean_size": 7.0, "mean_absolute_difference_in_changes_between_members_as_percent_of_their_mean_size": 6.3}, "HSE06 against r²SCAN+rVV10": {"on_each_member's_sign": {"agree": 3, "disagree": 0}, "on_each_pair's_order": {"agree": 3, "disagree": 0}, "mean_difference": 0.13, "mean_absolute_difference_as_percent_of_the_mean_size": 6.4, "mean_absolute_difference_in_changes_between_members_as_percent_of_their_mean_size": 1.3}}}, {"quantity": "the energy to take off MgX₂(g), in eV", "methods_and_checks": ["r²SCAN+rVV10. Each value is one local removal from the lowest structure that a search found, with ligands from within 5 Å. What stays behind was only relaxed, so a value is an upper bound, and can jump by several eV between members with the atom that was within reach and how well its hole heals. All the methods share those structures, so their agreement doesn't make such a jump a trend in etching. None has been checked against a measurement. RPBE, rev-vdW-DF2 and HSE06 are single points on the r²SCAN+rVV10 structures and lattice, and of those only rev-vdW-DF2 has dispersion. The cell keeps the untreated lattice, so a modified layer can be strained. Energies have no zero-point, thermal or spin–orbit terms, and none is a barrier."], "members": [{"member": "F", "note": "Bonds cut: 2 Mg–F and 3 Mg–O. It had 2 of its 2 ligands already.", "r²SCAN+rVV10": 5.67, "RPBE": 4.31, "rev-vdW-DF2": 5.08, "HSE06": 5.02}, {"member": "Cl", "note": "Bonds cut: 5 Mg–Cl. It had 2 of its 2 ligands already.", "r²SCAN+rVV10": 2.95, "RPBE": 1.88, "rev-vdW-DF2": 2.6, "HSE06": 2.39}, {"member": "Br", "note": "Bonds cut: 5 Mg–Br. It had 2 of its 2 ligands already.", "r²SCAN+rVV10": 2.4, "RPBE": 0.73, "rev-vdW-DF2": 2.03, "HSE06": 1.63}], "agreement": {"margin": 0.03, "all methods": {"on_each_member's_sign": {"agree": 3, "disagree": 0}, "on_each_pair's_order": {"agree": 3, "disagree": 0}}, "RPBE against r²SCAN+rVV10": {"on_each_member's_sign": {"agree": 3, "disagree": 0}, "on_each_pair's_order": {"agree": 3, "disagree": 0}, "mean_difference": -1.37, "mean_absolute_difference_as_percent_of_the_mean_size": 37.2, "mean_absolute_difference_in_changes_between_members_as_percent_of_their_mean_size": 18.3}, "rev-vdW-DF2 against r²SCAN+rVV10": {"on_each_member's_sign": {"agree": 3, "disagree": 0}, "on_each_pair's_order": {"agree": 3, "disagree": 0}, "mean_difference": -0.437, "mean_absolute_difference_as_percent_of_the_mean_size": 11.9, "mean_absolute_difference_in_changes_between_members_as_percent_of_their_mean_size": 7.3}, "HSE06 against r²SCAN+rVV10": {"on_each_member's_sign": {"agree": 3, "disagree": 0}, "on_each_pair's_order": {"agree": 3, "disagree": 0}, "mean_difference": -0.66, "mean_absolute_difference_as_percent_of_the_mean_size": 18.0, "mean_absolute_difference_in_changes_between_members_as_percent_of_their_mean_size": 6.4}}}, {"quantity": "the energy to take off H₂O(g), in eV", "methods_and_checks": ["r²SCAN+rVV10. Each value is one local removal from the lowest structure that a search found, with ligands from within 5 Å. What stays behind was only relaxed, so a value is an upper bound, and can jump by several eV between members with the atom that was within reach and how well its hole heals. All the methods share those structures, so their agreement doesn't make such a jump a trend in etching. None has been checked against a measurement. RPBE, rev-vdW-DF2 and HSE06 are single points on the r²SCAN+rVV10 structures and lattice, and of those only rev-vdW-DF2 has dispersion. The cell keeps the untreated lattice, so a modified layer can be strained. Energies have no zero-point, thermal or spin–orbit terms, and none is a barrier."], "members": [{"member": "F", "note": "Bonds cut: 3 Mg–O and 1 O–H. It had 1 of its 2 ligands, and took 1 from other atoms.", "r²SCAN+rVV10": 4.0, "RPBE": 3.16, "rev-vdW-DF2": 3.68, "HSE06": 3.64}, {"member": "Cl", "note": "Bonds cut: 2 Mg–O and 1 O–H. It had 1 of its 2 ligands, and took 1 from other atoms.", "r²SCAN+rVV10": 1.29, "RPBE": 0.34, "rev-vdW-DF2": 1.08, "HSE06": 0.92}, {"member": "Br", "note": "Bonds cut: 2 Mg–O and 1 O–H. It had 1 of its 2 ligands, and took 1 from other atoms.", "r²SCAN+rVV10": 1.05, "RPBE": 0.07, "rev-vdW-DF2": 0.84, "HSE06": 0.66}], "agreement": {"margin": 0.03, "all methods": {"on_each_member's_sign": {"agree": 3, "disagree": 0}, "on_each_pair's_order": {"agree": 3, "disagree": 0}}, "RPBE against r²SCAN+rVV10": {"on_each_member's_sign": {"agree": 3, "disagree": 0}, "on_each_pair's_order": {"agree": 3, "disagree": 0}, "mean_difference": -0.923, "mean_absolute_difference_as_percent_of_the_mean_size": 43.7, "mean_absolute_difference_in_changes_between_members_as_percent_of_their_mean_size": 4.7}, "rev-vdW-DF2 against r²SCAN+rVV10": {"on_each_member's_sign": {"agree": 3, "disagree": 0}, "on_each_pair's_order": {"agree": 3, "disagree": 0}, "mean_difference": -0.247, "mean_absolute_difference_as_percent_of_the_mean_size": 11.7, "mean_absolute_difference_in_changes_between_members_as_percent_of_their_mean_size": 3.7}, "HSE06 against r²SCAN+rVV10": {"on_each_member's_sign": {"agree": 3, "disagree": 0}, "on_each_pair's_order": {"agree": 3, "disagree": 0}, "mean_difference": -0.373, "mean_absolute_difference_as_percent_of_the_mean_size": 17.7, "mean_absolute_difference_in_changes_between_members_as_percent_of_their_mean_size": 1.0}}}]}